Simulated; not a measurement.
{"formula": "RaGe7P12", "space_group": "R-3", "property": "Bader charges", "method": {"name": "r²SCAN, with Bader's analysis of the density", "program": "our DFT code", "known_error": "In our tests on over 100 crystals, our DFT code's and VASP's mean charges of an element differed by 0.01 e in the median, and by about 0.3 e at most, in perchlorates, where our DFT code's match a calculation with all the electrons."}, "notes": ["Sites are numbered by element in the order of the structure's list, and are given only where an element's atoms differ by 0.05 e or more.", "A Bader charge is not an oxidation state: in a salt it's usually smaller, and in an alloy it also counts how the atoms share the space.", "Our own script averages the atoms' charges, and gives any maximum of the density on a bond between two like atoms of a non-metal or metalloid to those atoms.", "The values leave out spin–orbit coupling.", "The remaining notes are on the crystal's structure and ground state.", "Nearly all the compounds of Ra from which the hull is built are copies of like elements' compounds, so a missing competing phase is likelier than usual.", "The gap in r²SCAN is typically 20 to 30% too narrow, by our tests."], "structure": {"cell": {"a": 12.755, "c": 9.414}, "sites": [["Ra", "3a", 0, 0, 0], ["Ge", "3b", 0, 0, 0.5], ["Ge", "18f", 0.0293, 0.4281, 0.046], ["P", "18f", 0.0043, 0.5701, 0.7077], ["P", "18f", 0.0672, 0.8942, 0.6794]], "relaxed_in": "r²SCAN", "starting_structure": "a guess, made by putting other elements into another crystal's structure, with its cell estimated from like compounds, by learned potentials and a fit to DFT's volumes"}, "values": {"mean_charges_e": {"Ra": 1.53, "Ge": 0.57, "P": -0.46}, "charges_of_unlike_sites_e": {"Ge1": 0.77, "Ge2": 0.53}, "mean_basin_volumes_Å3": {"Ra": 32.5, "Ge": 16.8, "P": 24.3}}, "ground_state": {"method": "r²SCAN", "program": "our DFT code", "energy_above_hull_meV_per_atom": 0, "magnetic_order": "none"}, "run_times": {"this_property": ["Our DFT code, r²SCAN single point with Bader charges (20 atoms, 100 k-points): 20 s on 16 vCPUs (Intel Xeon)."]}}